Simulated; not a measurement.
{"series": "The wires of Os2Al3 (Os2Al3 type) along [110]", "what_changes": "the diameter, and with it the cross-section's shape and any surplus element", "about": "These values are gathered from the members' own records, and the series may have further members that aren't given here. A pair of members is compared in the methods that have both. The methods disagree on it if two put it in opposite orders, each by more than any stated margin, and it's otherwise too close to tell if one is within that margin. Signs are counted likewise. A percentage is null where the mean size is within the margin. Agreement between methods doesn't show that they're right.", "quantities": [{"quantity": "the ballistic conductance per area along [110], in 1/(fΩ m²)", "methods_and_checks": [{"for": ["0.44 nm, of Al3Os2", "0.77 nm, of Al9Os6", "1.18 nm, of Al21Os14"], "about": "Plane-wave DFT in VASP, for perfect, free-standing cuts through the crystal, relaxed in r²SCAN in their shortest repeat, and scaled to each other method's lattice. Sizes are nominal. The ballistic conductance counts the open channels at 300 K, and isn't a resistivity. It hasn't been checked against measurements."}, {"for": ["0.63 nm, of Al6Os4", "0.99 nm, of Al15Os10"], "about": "Plane-wave DFT in VASP, for perfect, free-standing cuts through the crystal, relaxed in r²SCAN in their shortest repeat, and scaled to each other method's lattice. PBEsol+SOC has spin–orbit coupling. Sizes are nominal. The ballistic conductance counts the open channels at 300 K, and isn't a resistivity. It hasn't been checked against measurements."}], "members": [{"member": "0.44 nm, of Al3Os2", "note": "An atom moved by 0.8 Å from the ideal cut, so this has partly rebuilt itself, and may no longer have the named faces or the crystal's packing. It has moments in r²SCAN, unlike the bulk in these runs. r²SCAN tends to overestimate a metal's moments, so they may be too large or spurious.", "r²SCAN": 0.488, "PBEsol": 0.893, "RPBE": 0.805}, {"member": "0.63 nm, of Al6Os4", "note": "It has moments in r²SCAN, unlike the bulk in these runs. r²SCAN tends to overestimate a metal's moments, so they may be too large or spurious. The methods differ by over half on the largest moment, which is part of their spread. In r²SCAN two starts ended in different states of the spins, and this is the lowest that we found. In PBEsol+SOC the conductance changes by over half within 0.1 eV of the chemical potential, so a small error in the levels would move it much.", "r²SCAN": 0.741, "PBEsol": 0.765, "RPBE": 0.737, "PBEsol+SOC": 0.591}, {"member": "0.77 nm, of Al9Os6", "note": "It has moments in r²SCAN, unlike the bulk in these runs. r²SCAN tends to overestimate a metal's moments, so they may be too large or spurious. In r²SCAN two starts ended in different states of the spins. ", "r²SCAN": 0.829, "PBEsol": 0.859, "RPBE": 0.822}, {"member": "0.99 nm, of Al15Os10", "note": "An atom moved by 0.7 Å from the ideal cut, so this has partly rebuilt itself, and may no longer have the named faces or the crystal's packing. It has moments in r²SCAN, unlike the bulk in these runs. r²SCAN tends to overestimate a metal's moments, so they may be too large or spurious. The methods differ by over half on the largest moment, which is part of their spread. In r²SCAN two starts ended in different states of the spins, and this is the lowest that we found.", "r²SCAN": 0.299, "PBEsol": 0.358, "RPBE": 0.334, "PBEsol+SOC": 0.381}, {"member": "1.18 nm, of Al21Os14", "note": "An atom moved by 0.6 Å from the ideal cut, so this has partly rebuilt itself, and may no longer have the named faces or the crystal's packing. It has moments in r²SCAN, unlike the bulk in these runs. r²SCAN tends to overestimate a metal's moments, so they may be too large or spurious. Its moments gain only 27 meV, on few k-points, and weren't checked on denser ones, which removed some such gains in other wires.", "r²SCAN": 0.289, "PBEsol": 0.326, "RPBE": 0.301}], "agreement": {"margin": 0.02, "all methods": {"on_each_member's_sign": {"agree": 5, "disagree": 0}, "on_each_pair's_order": {"agree": 7, "disagree": 2, "too_close_to_tell": 1}}, "PBEsol against r²SCAN": {"on_each_member's_sign": {"agree": 5, "disagree": 0}, "on_each_pair's_order": {"agree": 7, "disagree": 2, "too_close_to_tell": 1}, "mean_difference": 0.111, "mean_absolute_difference_as_percent_of_the_mean_size": 21.0, "mean_absolute_difference_in_changes_between_members_as_percent_of_their_mean_size": 52.0}, "RPBE against r²SCAN": {"on_each_member's_sign": {"agree": 5, "disagree": 0}, "on_each_pair's_order": {"agree": 7, "disagree": 1, "too_close_to_tell": 2}, "mean_difference": 0.0706, "mean_absolute_difference_as_percent_of_the_mean_size": 14.2, "mean_absolute_difference_in_changes_between_members_as_percent_of_their_mean_size": 45.1}, "PBEsol+SOC against r²SCAN": {"on_each_member's_sign": {"agree": 2, "disagree": 0}, "on_each_pair's_order": {"agree": 1, "disagree": 0}, "mean_difference": -0.034, "mean_absolute_difference_as_percent_of_the_mean_size": 22.3, "mean_absolute_difference_in_changes_between_members_as_percent_of_their_mean_size": 52.5}}}, {"quantity": "the excess energy over the bulk and any surplus element, for the nominal surface, in J/m²", "methods_and_checks": [{"for": ["0.44 nm, of Al3Os2", "0.77 nm, of Al9Os6", "1.18 nm, of Al21Os14"], "about": "Plane-wave DFT in VASP, for perfect, free-standing cuts through the crystal, relaxed in r²SCAN in their shortest repeat, and scaled to each other method's lattice. Sizes are nominal. The ballistic conductance counts the open channels at 300 K, and isn't a resistivity. It hasn't been checked against measurements."}, {"for": ["0.63 nm, of Al6Os4", "0.99 nm, of Al15Os10"], "about": "Plane-wave DFT in VASP, for perfect, free-standing cuts through the crystal, relaxed in r²SCAN in their shortest repeat, and scaled to each other method's lattice. PBEsol+SOC has spin–orbit coupling. Sizes are nominal. The ballistic conductance counts the open channels at 300 K, and isn't a resistivity. It hasn't been checked against measurements."}], "members": [{"member": "0.44 nm, of Al3Os2", "note": "An atom moved by 0.8 Å from the ideal cut, so this has partly rebuilt itself, and may no longer have the named faces or the crystal's packing. It has moments in r²SCAN, unlike the bulk in these runs. r²SCAN tends to overestimate a metal's moments, so they may be too large or spurious.", "r²SCAN": 2.63, "PBEsol": 2.66, "RPBE": 2.18}, {"member": "0.63 nm, of Al6Os4", "note": "It has moments in r²SCAN, unlike the bulk in these runs. r²SCAN tends to overestimate a metal's moments, so they may be too large or spurious. The methods differ by over half on the largest moment, which is part of their spread. In r²SCAN two starts ended in different states of the spins, and this is the lowest that we found. In PBEsol+SOC the conductance changes by over half within 0.1 eV of the chemical potential, so a small error in the levels would move it much.", "r²SCAN": 2.53, "PBEsol": 2.55, "RPBE": 2.11}, {"member": "0.77 nm, of Al9Os6", "note": "It has moments in r²SCAN, unlike the bulk in these runs. r²SCAN tends to overestimate a metal's moments, so they may be too large or spurious. In r²SCAN two starts ended in different states of the spins. ", "r²SCAN": 2.48, "PBEsol": 2.51, "RPBE": 2.1}, {"member": "0.99 nm, of Al15Os10", "note": "An atom moved by 0.7 Å from the ideal cut, so this has partly rebuilt itself, and may no longer have the named faces or the crystal's packing. It has moments in r²SCAN, unlike the bulk in these runs. r²SCAN tends to overestimate a metal's moments, so they may be too large or spurious. The methods differ by over half on the largest moment, which is part of their spread. In r²SCAN two starts ended in different states of the spins, and this is the lowest that we found.", "r²SCAN": 2.68, "PBEsol": 2.68, "RPBE": 2.25}, {"member": "1.18 nm, of Al21Os14", "note": "An atom moved by 0.6 Å from the ideal cut, so this has partly rebuilt itself, and may no longer have the named faces or the crystal's packing. It has moments in r²SCAN, unlike the bulk in these runs. r²SCAN tends to overestimate a metal's moments, so they may be too large or spurious. Its moments gain only 27 meV, on few k-points, and weren't checked on denser ones, which removed some such gains in other wires.", "r²SCAN": 2.56, "PBEsol": 2.6, "RPBE": 2.16}], "agreement": {"margin": 0.03, "all methods": {"on_each_member's_sign": {"agree": 5, "disagree": 0}, "on_each_pair's_order": {"agree": 6, "disagree": 0, "too_close_to_tell": 4}}, "PBEsol against r²SCAN": {"on_each_member's_sign": {"agree": 5, "disagree": 0}, "on_each_pair's_order": {"agree": 8, "disagree": 0, "too_close_to_tell": 2}, "mean_difference": 0.024, "mean_absolute_difference_as_percent_of_the_mean_size": 0.9, "mean_absolute_difference_in_changes_between_members_as_percent_of_their_mean_size": 18.0}, "RPBE against r²SCAN": {"on_each_member's_sign": {"agree": 5, "disagree": 0}, "on_each_pair's_order": {"agree": 7, "disagree": 0, "too_close_to_tell": 3}, "mean_difference": -0.416, "mean_absolute_difference_as_percent_of_the_mean_size": 16.1, "mean_absolute_difference_in_changes_between_members_as_percent_of_their_mean_size": 34.0}}}]}